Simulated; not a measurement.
{"material": "amorphous Si₄₇Al₃₀Y₂₃ oxynitride with 13% N", "family": "silicate, aluminate and oxynitride glasses", "design": {"Al": 30, "Mg": 0, "Sr": 0, "La": 0, "Y": 23, "Sc": 0, "Ta": 0, "Ti": 0, "nitrogen": 13}, "nominal_atomic_percent": {"Si": 17.88, "Al": 11.41, "Y": 8.75, "O": 53.91, "N": 8.05}, "method": "One small cell of this glass, which a learned potential quenched from the melt. r²SCAN in the DFT code relaxed the atoms without spin, in a cell whose volume the potential had set, and HSE06 was run on the result. A gap lies between a cell's highest filled and lowest empty levels at Γ, so tail and defect states count. The formation energy is from the elements' crystals and O₂ and N₂ molecules, with no correction. The quench is many orders of magnitude faster than any real melt's, and the glass has no hydrogen or pores, so a deposited film may be denser or lighter. This composition may crystallise, unmix or lose nitrogen when it is really melted.", "check_against_measurements": "None of these values has been checked against measurements.", "atoms_in_the_cell": {"Al": 9, "N": 6, "O": 43, "Si": 14, "Y": 7}, "shows_crystalline_order": false, "formation_energy_ev_per_atom": -2.946, "r2scan_gap_ev": 3.328, "hse06_gap_ev": 4.297, "relaxation": {"converged": true, "steps": 6, "energy_change_ev": -0.091, "largest_force_left_ev_per_angstrom": 0.04}, "structure_from_the_learned_potential": {"cubic_cell_side_angstrom": 10.078, "positions_angstrom": {"Al": [[4.32, 4.885, 2.508], [0.674, 6.478, 9.309], [1.285, 8.632, 6.21], [4.776, 4.987, 6.041], [9.308, 6.305, 2.174], [3.947, 7.778, 1.573], [6.586, 1.467, 2.427], [2.792, 3.092, 7.656], [6.396, 7.787, 5.72]], "N": [[9.758, 5.831, 3.868], [0.03, 9.723, 0.445], [2.627, 8.533, 0.493], [3.867, 8.28, 3.424], [5.636, 8.449, 1.655], [7.479, 8.65, 9.665]], "O": [[5.45, 3.751, 5.031], [9.806, 7.756, 8.604], [3.503, 5.577, 3.976], [9.775, 1.322, 2.729], [5.179, 0.684, 3.039], [9.743, 8.171, 5.465], [7.689, 6.599, 5.725], [8.161, 3.761, 5.614], [2.617, 1.604, 3.91], [2.252, 8.861, 7.687], [8.515, 4.749, 1.696], [6.056, 4.867, 2.451], [5.581, 0.403, 8.968], [5.844, 5.077, 7.422], [6.445, 8.612, 7.196], [8.51, 3.108, 8.368], [4.635, 7.937, 8.909], [0.942, 0.216, 5.57], [6.78, 2.664, 1.132], [2.392, 6.532, 8.853], [1.906, 1.549, 1.385], [3.933, 6.036, 1.22], [4.089, 3.274, 8.826], [6.793, 1.905, 6.575], [7.334, 2.183, 3.882], [4.872, 6.809, 5.599], [2.887, 1.791, 6.522], [0.909, 8.727, 2.773], [8.279, 7.735, 2.126], [6.601, 4.802, 9.836], [9.89, 4.988, 9.259], [2.224, 7.304, 5.425], [9.051, 0.202, 8.061], [0.674, 2.747, 5.362], [10.007, 5.724, 6.487], [1.093, 2.93, 8.232], [3.146, 4.574, 6.65], [9.796, 2.5, 0.428], [3.79, 3.284, 2.158], [6.516, 8.822, 4.321], [1.36, 3.719, 2.989], [7.605, 0.077, 1.97], [0.478, 6.921, 0.974]], "Si": [[2.945, 8.134, 8.936], [9.103, 9.128, 9.164], [9.283, 6.595, 5.291], [9.937, 3.376, 9.176], [6.031, 8.978, 8.69], [1.08, 8.531, 1.199], [0.32, 1.193, 1.208], [2.438, 2.547, 2.578], [3.589, 7.145, 4.565], [7.22, 8.688, 1.269], [6.781, 2.903, 5.285], [6.976, 4.32, 1.264], [1.864, 1.562, 5.321], [5.319, 9.165, 3.205]], "Y": [[9.178, 9.426, 3.574], [4.474, 5.423, 9.188], [9.149, 1.775, 6.725], [9.283, 3.443, 3.471], [6.133, 2.402, 8.771], [1.551, 4.936, 5.051], [8.042, 5.225, 7.583]]}}, "structure_relaxed_by_dft": {"cubic_cell_side_angstrom": 10.078, "positions_angstrom": {"Al": [[4.307, 4.893, 2.497], [0.699, 6.48, 9.314], [1.284, 8.635, 6.19], [4.779, 4.978, 6.032], [9.315, 6.324, 2.181], [3.958, 7.779, 1.558], [6.588, 1.454, 2.46], [2.807, 3.055, 7.644], [6.384, 7.779, 5.723]], "N": [[9.757, 5.837, 3.882], [0.025, 9.712, 0.447], [2.632, 8.551, 0.477], [3.865, 8.275, 3.415], [5.644, 8.445, 1.654], [7.483, 8.647, 9.679]], "O": [[5.458, 3.731, 5.044], [9.802, 7.74, 8.602], [3.47, 5.574, 3.957], [9.781, 1.346, 2.703], [5.178, 0.675, 3.052], [9.74, 8.163, 5.463], [7.689, 6.595, 5.75], [8.165, 3.771, 5.606], [2.583, 1.618, 3.888], [2.249, 8.879, 7.671], [8.499, 4.777, 1.696], [6.046, 4.882, 2.466], [5.574, 0.385, 9.0], [5.856, 5.093, 7.415], [6.454, 8.606, 7.205], [8.527, 3.144, 8.348], [4.635, 7.932, 8.902], [0.921, 0.216, 5.539], [6.814, 2.673, 1.18], [2.406, 6.543, 8.826], [1.903, 1.57, 1.352], [3.939, 6.036, 1.202], [4.095, 3.268, 8.821], [6.804, 1.917, 6.613], [7.356, 2.133, 3.936], [4.859, 6.796, 5.587], [2.874, 1.755, 6.51], [0.946, 8.742, 2.773], [8.308, 7.769, 2.149], [6.574, 4.789, 9.847], [9.906, 4.99, 9.29], [2.217, 7.286, 5.421], [9.054, 0.177, 8.041], [0.66, 2.745, 5.357], [9.996, 5.717, 6.503], [1.098, 2.933, 8.225], [3.153, 4.545, 6.643], [9.781, 2.483, 0.401], [3.776, 3.294, 2.145], [6.49, 8.813, 4.331], [1.342, 3.727, 2.977], [7.612, 0.075, 1.995], [0.497, 6.932, 0.978]], "Si": [[2.948, 8.15, 8.924], [9.108, 9.121, 9.165], [9.276, 6.586, 5.309], [9.946, 3.382, 9.164], [6.033, 8.964, 8.701], [1.102, 8.541, 1.2], [0.325, 1.193, 1.19], [2.423, 2.555, 2.561], [3.578, 7.138, 4.55], [7.226, 8.7, 1.289], [6.793, 2.897, 5.311], [6.961, 4.33, 1.281], [1.847, 1.559, 5.306], [5.314, 9.154, 3.203]], "Y": [[9.21, 9.444, 3.555], [4.472, 5.422, 9.17], [9.153, 1.786, 6.733], [9.268, 3.456, 3.472], [6.112, 2.375, 8.788], [1.548, 4.932, 5.039], [8.028, 5.256, 7.616]]}}, "run_times": ["a learned potential's quench at 7 K/ps in LAMMPS, 4 melts to a run, 4 runs (397 atoms): 3,627 to 3,814 s each on 4 vCPUs (AMD EPYC).", "a learned potential's quench of 6 small cells in LAMMPS (79 atoms): 182 s on 4 vCPUs (AMD EPYC).", "r²SCAN relaxation, 6 runs (79 to 81 atoms): 24 to 62 s each on 16 vCPUs (Intel Xeon).", "r²SCAN single point, 6 runs (79 to 81 atoms): 6 to 15 s each on 16 vCPUs (Intel Xeon).", "HSE06 single point, 6 runs (79 to 81 atoms): 18 to 45 s each on 16 vCPUs (Intel Xeon)."]}